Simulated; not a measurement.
{"property": "ideal tensile strength", "host": "CoFe", "host_structure": "B2", "load": "tension along [1 0 0]", "series": ["Ideal strengths of B2 CoFe", "The ideal strength of B2 crystals in tension along [1 0 0]"], "definition": "The crystal is stretched along [1 0 0], which is z, with its atoms and the other five stresses relaxed. The x axis is along [0 1 0]. The ideal strength is the first peak of the true stress against the engineering strain, along a path that keeps the cell's periodicity and the symmetry that the load leaves. It is an upper bound for a crystal with no defects, and real ones usually fail far below it.", "method": "PBEsol, r²SCAN and RPBE each relaxed the crystal and followed its own path, in VASP 6.6.1 (a patched build), in a cell of 2 atoms with 6,750 k-points and Methfessel–Paxton smearing of 0.2 eV. All values are from plane waves to 600 eV and the PAW datasets Co_sv_GW and Fe_sv_GW. Stresses were corrected for the basis's Pulay stress. An optimiser of ours relaxed whatever the load's symmetry leaves free, until what was left should change the stress by about 1% or 0.02 GPa, though a point, even the peak, can be some 6% high where the crystal is about to give way. The highest point was then nudged, within that symmetry, and relaxed again more tightly. A fall of under 2% or 0.12 GPa isn't counted as a peak. The peak is the highest calculated point, so its strain can be off by half a step, and its stress can be about 2% low. The runs had collinear spin, from a ferromagnetic start. PBEsol's path was tested near its highest stress, and further back if it was unstable there. The test took the phonons by finite displacements (Phonopy), at the 16 wavevectors of a supercell of 32 atoms with 216 k-points, and long waves in every direction from the elastic constants under that stress. It misses instabilities at other wavevectors, and any that has healed by that strain. Wavevectors are in the conventional cell's reciprocal vectors. There is no spin–orbit coupling, zero-point motion or temperature.", "known_errors": "On the cases calculated so far, the main method missed its check against published measurements, most of them taken from abstracts or at second hand: the limit in tension should be at least the strength of the best whiskers, nanowires and sheets, and was 2.4 times that at the median of 31 axes. But it was over 10% below in 5, mostly fcc metals along [1 1 0], whose measurements are themselves doubtful. Over all, the order was right in 84% of the pairs whose measurements differ by over 30%. In a sample of cases, a finer k-mesh with less smearing moved most peaks by under 1%, but several metals' by up to 7%. Where a curve pauses, the mesh can also decide whether that pause counts as the first peak, and so change the value severalfold. Single points in a second code, our DFT code, on the same structures gave most peak stresses within 2%, and all over 1 GPa within 6%. A metal's first slope is less certain than its peak. r²SCAN overstates ferromagnetic metals' moments, so PBEsol is the main method here.", "doubts": ["Some of these results are doubtful; see the notes after them."], "peak_stress_GPa": {"PBEsol": 10.3, "r2SCAN": 22.9, "RPBE": 12.0}, "agreement": "The methods span 12.6 GPa, or 84% of their mean size.", "strain_at_the_peak_percent": {"PBEsol": 11.2, "r2SCAN": 19.2, "RPBE": 13.2}, "how_the_path_ends": {"PBEsol, r2SCAN and RPBE": "The stress passes through a smooth peak."}, "earlier_instability": "In PBEsol no tested phonon or long wave is clearly unstable at a strain of 10.0%, where the stress is 98% of its highest.", "peak_stress_over_modulus_under_this_load_PBEsol": 0.065, "unstrained_crystal": {"space_group": "Pm-3m (221)", "conventional_cell_to_which_the_indices_refer": {"PBEsol": {"a_ang": 2.802}, "r2SCAN": {"a_ang": 2.836}, "RPBE": {"a_ang": 2.874}}, "modulus_under_this_load_from_the_elastic_constants_PBEsol_GPa": 159, "the_same_from_a_parabola_through_the_path's_first_three_points_PBEsol_GPa": 164, "structure_PBEsol": {"cell_ang": [[0.0, 0.0, 2.802], [2.802, 0.0, 0.0], [0.0, 2.802, 0.0]], "atoms_ang": ["Co 0.000 0.000 0.000", "Fe 1.401 1.401 1.401"]}}, "path_PBEsol": {"columns": ["strain_percent", "stress_GPa", "energy_meV_per_atom", "volume_change_percent", "strain_along_x_percent", "strain_along_y_percent", "the_Co–Co_bond_that_stretches_most_ang", "moment_muB_per_cell"], "rows": ["0.0 | 0.01 | 0.0 | 0.0 | 0.0 | 0.0 | 2.802 | 4.46", "1.0 | 1.57 | 0.6 | 0.2 | -0.4 | -0.4 | 2.83 | 4.46", "2.5 | 3.65 | 3.2 | 0.6 | -0.9 | -0.9 | 2.872 | 4.46", "5.0 | 6.65 | 11.9 | 1.1 | -1.9 | -1.9 | 2.942 | 4.45", "7.5 | 8.79 | 24.7 | 1.4 | -2.9 | -2.9 | 3.012 | 4.43", "10.0 | 10.1 | 40.0 | 1.5 | -3.9 | -3.9 | 3.082 | 4.37", "11.2 | 10.3 | 48.0 | 1.5 | -4.5 | -4.5 | 3.117 | 4.34", "12.5 | 10.3 | 56.1 | 1.4 | -5.0 | -5.0 | 3.152 | 4.31", "13.1 | 10.2 | 60.0 | 1.4 | -5.3 | -5.3 | 3.17 | 4.3", "13.8 | 9.89 | 63.8 | 1.3 | -5.6 | -5.6 | 3.187 | 4.28", "15.0 | 8.98 | 70.9 | 1.1 | -6.3 | -6.3 | 3.222 | 4.25"]}, "tests_of_stability_PBEsol": {"columns": ["strain_percent", "lowest_phonon", "stiffness_of_the_softest_long_wave_GPa"], "rows": ["10.0 | 1.80 THz at q = (0.5, 0, 0.5) | 27.6"]}, "path_r2SCAN_strain_percent_and_stress_GPa": "0.0 0.04; 1.0 2.18; 2.5 4.97; 5.0 9.42; 7.5 13.2; 10.0 16.1; 12.5 19.0; 15.0 21.0; 17.5 22.2; 19.2 22.9; 20.0 22.7; 21.2 21.9; 22.5 19.3", "path_RPBE_strain_percent_and_stress_GPa": "0.0 0.03; 1.0 1.44; 2.5 3.49; 5.0 6.45; 7.5 8.9; 10.0 10.7; 12.5 11.9; 13.2 12.0; 15.0 11.6", "at_the_highest_stress_PBEsol": {"space_group": "P4/mmm (123)", "stresses_xx_yy_zz_yz_xz_xy_GPa_tension_positive": [0.01, 0.01, 10.3, 0.0, 0.0, 0.0], "bonds_in_the_cell_with_their_lengths_unstrained_and_here_ang": ["1 Co–Co: 2.80 to 3.12", "1 Fe–Fe: 2.80 to 3.12", "8 Co–Fe: 2.43 to 2.45", "2 Co–Co: 2.80 to 2.68", "2 Fe–Fe: 2.80 to 2.68"], "structure": {"cell_ang": [[0.0, 0.0, 3.117], [2.677, 0.0, 0.0], [0.0, 2.677, 0.0]], "atoms_ang": ["Co 0.000 0.000 0.000", "Fe 1.338 1.338 1.558"]}}, "notes_on_the_results": {"doubts": ["The functionals peak at very different strains, so they may not fail in the same way."]}, "run_times": ["PBEsol relaxation of the crystal, in VASP (2 atoms): 243 s on 16 vCPUs (AMD EPYC).", "PBEsol relaxations along the path, in VASP (2 atoms): 969 s on 16 vCPUs (AMD EPYC).", "PBEsol phonons and stiffness of the unstrained crystal, in VASP (32 atoms): 7,735 s on 32 vCPUs (AMD EPYC).", "PBEsol phonons and stiffness of the strained crystal, in VASP (32 atoms): 11,660 s on 32 vCPUs (AMD EPYC).", "r²SCAN relaxation of the crystal, in VASP (2 atoms): 211 s on 16 vCPUs (AMD EPYC).", "r²SCAN relaxations along the path, in VASP, 2 runs (2 atoms): 848 to 1,254 s each on 16 vCPUs (Intel Xeon).", "RPBE relaxation of the crystal, in VASP (2 atoms): 148 s on 16 vCPUs (AMD EPYC).", "RPBE relaxations along the path, in VASP (2 atoms): 555 s on 16 vCPUs (Intel Xeon)."]}